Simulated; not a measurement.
{"material": "P2₁/m NbSe₃(001) on Ia-3d Y₃Al₅O₁₂(110)", "family": "metals on semiconductors and insulators", "design": {"substrate": "Y3Al5O12", "film": "NbSe3", "fit": 1}, "method": "One abrupt interface between two stoichiometric slabs in vacuum, at 0 K, with the film strained to the substrate. Indices are on the axes of each space group's standard setting. Each crystal was relaxed beforehand in r²SCAN+rVV10 in VASP. The learned potential PET-MAD ranked its faces and endings, and with D3 chose the arrangement, and but for magnetic metals and some other magnets set the film's thinning and inner displacements and each slab's far face, which DFT holds as they are. r²SCAN+rVV10 in our DFT code (PAW, 480 eV, dipole correction) relaxed up to 6 Å on each side of the interface, and the same atoms of each slab alone, for up to three pairs of endings. The values are those of the pair whose joined cell has the lowest energy in that DFT, once their unlike far faces are allowed for. The joined cells have the same atoms, and what one far face costs more than another is taken from single points of the same method, on slabs as wide as one repeat of the ending, which have those far faces, as the potential relaxed them, under the same top. Band edges are those of the unstrained bulk crystals in HSE06, plus any spin–orbit shift, lined up by the atoms' potentials in each slab's middle, and followed to the interface along any field there. The spin–orbit shifts of Y₃Al₅O₁₂ are from r²SCAN in VASP.", "check_against_measurements": {"summary": "The barriers were compared with published measurements on 249 pairs, whatever face was measured and with a pair's two barriers related by its measured gap, and were 0.45 eV off for electrons and 0.53 for holes (root mean square), with the largest misses on wide gaps. Their differences between two substrates under one metal beat predicting none, though for electrons only narrowly without the gaps of over 5 eV, but those between two metals on one substrate didn't: they were 0.44 eV off against 0.38, though 70% of those measured at 0.2 eV or more had the right sign. The works were compared with those of 62 pairs, mostly from liquid drops on ceramics or glass and then raised by 28% (the median by which the solid metals' calculated surface energies exceed their liquids' measured surface tensions), and were 0.76 J/m² too high on average, most of all on nitrides, SiC and diamond, and their differences were worse than predicting none (1.04 against 0.54 J/m²). The dipole is unchecked. Where two metals' barriers were calculated to differ by 0.65 eV or more, the measured difference was typically a third of that, so a ranking of metals is the calculation's, and may not hold in real contacts. The 25 electron barriers that were calculated at 0.6 eV or less, with 1.5 eV or more for holes, were 0.5 eV too low on average. About a fifth of the library was added after this comparison: most of its magnets, ordered alloys and semimetals, every crystal of over 24 atoms, and those with Pr, Nd or a noble gas. Eleven electron barriers with those metals, seven of them Cr's, were then 0.77 eV off, or 0.43 without Cr on BN, which was 2.2 eV too low. Three more were stopped unfinished.", "properties": {"electron barrier": {"bar": "missed, with an error in a change of substrate of 0.63 eV, against a bar of 0.40 and 1.31 for predicting no change", "least_change_taken_as_resolved": "0.65 eV"}, "hole barrier": {"bar": "missed, with an error in a change of substrate of 0.80 eV, against a bar of 0.40 and 1.71 for predicting no change", "least_change_taken_as_resolved": "0.8 eV"}}, "failed": {"a barrier's change between two metals on one substrate": "an error of 0.44 eV, against a bar of 0.40 and 0.38 for predicting no change", "work of separation": "an error in a change of 1.04 J/m², against a bar of 0.45 and 0.54 for predicting no change"}}, "known_limit": "Against measurements of liquid metals on crystals with a gap, this method's works of separation did worse than predicting no change. They are those of ideal, clean faces, and can be many times the measured ones, above all on diamond, SiC and nitrides.", "warnings": ["Only those faces of Y₃Al₅O₁₂ that have small cells were tried, so it may have one of lower energy.", "Nothing tests how far the two crystals would react in time, or whether this interface could be grown. Other faces, endings or oxygen contents can give very different values."], "caution": "Some of these results are doubtful; see the notes after them.", "substrate": {"formula": "Y3Al5O12", "space_group": "Ia-3d", "lattice_lengths_A": [11.98, 11.98, 11.98], "face": "(110)", "cells_in_the_ending": 1, "outer_planes_before_relaxing": "O, YAl at 0.4 Å, O₃ at 1.0 Å, Y₂Al₂O₄ at 1.6 Å (the cut goes through a plane of O₄, and leaves it partly filled, with O)", "on_the_relaxed_bare_face": "each element's outermost atom lies at a depth of 0.0 Å for O, 0.7 Å for Al and 0.7 Å for Y", "hse06_gap_eV": 6.25, "r2scan_rvv10_gap_without_spin_orbit_coupling_eV": 5.06, "spin_orbit_coupling_included": true, "bare_ionisation_energy_eV": null, "bare_electron_affinity_eV": null}, "film": {"formula": "NbSe3", "space_group": "P2_1/m", "lattice_lengths_A": [10.082, 3.496, 15.575], "face": "(001)", "cells_in_the_ending": 1, "outer_planes_before_relaxing": "Se, Se₂ at 0.5 Å, Nb at 1.0 Å, Nb at 2.3 Å", "on_the_relaxed_bare_face": "each element's outermost atom lies at a depth of 0.0 Å for Se and 1.4 Å for Nb", "note": "The lattice lengths are the unstrained crystal's, and the bare levels the strained film's.", "bare_work_function_eV": 5.36}, "fit": "3 cells of NbSe₃(001) on 1 of Y₃Al₅O₁₂(110), with [1-10] along [1-1-1], in 101.5 Å² and 272 atoms; the film is strained by −1.1% and −3.0% in the plane and +1.8% along its normal", "values": {"electron_barrier_eV": 3.28, "hole_barrier_eV": 2.96, "work_of_separation_J_per_m2": null, "shortest_distance_across_A": 1.79, "interface_dipole_eV": null}, "standard_errors": {}, "definitions": {"electron_barrier_eV": "The substrate's conduction edge less the Fermi level.", "hole_barrier_eV": "The Fermi level less the substrate's valence edge.", "work_of_separation_J_per_m2": "The energy to part the interface into two relaxed slabs, with the film still strained.", "shortest_distance_across_A": "The shortest distance between an atom of the substrate and one of the film.", "interface_dipole_eV": "How far joining raises the film's levels against the substrate's, from where a common vacuum level puts them."}, "search": ["Y₃Al₅O₁₂ ends, before relaxing and in one cell of its face, in O, YAl at 0.4 Å, O₃ at 1.0 Å, Y₂Al₂O₄ at 1.6 Å (the cut goes through a plane of O₄, and leaves it partly filled, with O)", "NbSe₃ ends, before relaxing and in one cell of its face, in Se, Se₂ at 0.5 Å, Nb at 1.0 Å, Nb at 2.3 Å"], "other_endings": null, "bonding": "shortest distance across 1.79 Å (Se–O, the film's atom first); contacts within 1.17 times their covalent radii and 0.7 Å of both atoms' shortest: Se–O 1.0 per nm² at 1.79 Å, Se–Al 3.0 per nm² at 2.51–2.65 Å, Se–Y 4.9 per nm² at 2.82–3.59 Å", "structure": {"cell_A": [[10.375, 0.0, 0.0], [-3.458, 9.782, 0.0], [0.0, 0.0, 50.4]], "symbols": "O Y Al O O O Y Y Al Al O O O O O O O O Al Al Al Al O O O O O O O O Y Y Al Al O O O O Y Y Al Al O O O O Y Y Al Al O O O O O O O O Al Al Al Al O O O O O O O O Y Y Al Al O O O O Y Y Al Al O O O O Y Y Al Al O O O O O O O O Al Al Al Al O O O O O O O O Y Y Al Al O O O O Y Y Al Al O O O O Y Y Al Al O O O O O O O O Al Al Al Al O O O O O O O O Y Y Al Al O O O O Y Y Al Al O O O O Y Y Al Al O O O O O O O O Al Al Al Al O O O O O O O O Y Y Al Al O O O Y Al O Se Se Se Nb Nb Se Se Se Se Se Se Nb Nb Se Se Se Se Se Se Nb Nb Se Se Se Se Se Se Nb Nb Se Se Se Se Se Se Nb Nb Se Se Se Se Se Se Nb Nb Se Se Se Se Se Se Nb Nb Se Se Se Se Se Se Nb Nb Se Se Se Se Se Se Nb Nb Se Se Se", "substrate_atoms": 200, "positions_from_the_learned_potential_A": [[2.89, 2.3, 7.24], [6.27, 4.74, 7.59], [4.39, 2.21, 8.0], [6.03, 1.92, 7.34], [2.37, 5.06, 8.02], [-0.4, 4.88, 7.95], [1.13, 3.18, 8.11], [0.95, 6.58, 8.43], [4.17, 7.96, 8.64], [7.53, 1.71, 8.33], [9.15, 1.07, 8.23], [2.61, 8.51, 8.35], [7.46, 6.0, 8.68], [4.8, 3.78, 8.77], [4.73, 6.34, 8.57], [7.62, 3.45, 8.78], [0.26, 8.62, 9.31], [1.24, 1.22, 9.32], [10.16, 0.24, 9.52], [-1.57, 4.86, 9.37], [3.47, 4.93, 9.45], [1.76, 9.61, 9.56], [6.73, 1.01, 9.79], [5.3, 8.72, 9.7], [2.34, 3.56, 10.13], [-0.52, 6.25, 10.19], [-0.54, 3.62, 10.32], [2.37, 6.26, 10.3], [-2.57, 8.49, 10.39], [4.19, 1.4, 9.79], [6.21, 6.73, 10.43], [6.19, 3.14, 10.59], [2.49, 1.82, 10.36], [-0.86, 7.96, 10.46], [4.67, 4.9, 11.0], [7.5, 4.93, 11.03], [2.14, 9.02, 11.25], [9.82, 0.8, 11.24], [0.88, 4.87, 11.54], [7.76, 0.02, 11.67], [2.6, 7.35, 11.65], [9.49, 2.49, 11.6], [4.29, 7.56, 12.05], [7.8, 2.3, 12.07], [-0.49, 8.42, 12.17], [2.28, 1.38, 12.08], [4.28, 0.58, 12.68], [-2.61, 9.16, 12.6], [7.79, 5.51, 12.65], [4.31, 4.3, 12.62], [5.27, 2.79, 12.65], [6.8, 6.98, 12.68], [0.14, 3.12, 12.88], [1.59, 6.66, 12.88], [-0.89, 5.78, 13.02], [2.62, 4.0, 13.02], [5.65, 9.19, 13.54], [6.45, 0.59, 13.54], [6.92, 2.45, 13.71], [1.73, 2.45, 13.71], [5.19, 7.34, 13.71], [-0.0, 7.34, 13.71], [4.72, 5.48, 13.88], [7.38, 4.3, 13.88], [0.89, 8.89, 14.4], [0.84, 0.89, 14.4], [3.32, 1.77, 14.54], [-1.59, 8.01, 14.54], [8.51, 2.06, 14.71], [3.6, 7.72, 14.71], [-0.86, 4.28, 14.77], [2.59, 5.5, 14.77], [2.59, 9.17, 14.77], [9.51, 0.61, 14.77], [0.47, 6.26, 15.23], [1.26, 3.52, 15.23], [6.08, 7.16, 15.4], [6.02, 2.62, 15.4], [2.59, -0.0, 15.83], [6.05, 4.89, 15.83], [7.78, 7.34, 15.83], [4.32, 2.45, 15.83], [8.18, 5.67, 16.26], [3.92, 4.11, 16.26], [9.21, 0.08, 16.43], [2.9, 9.7, 16.43], [4.32, 7.95, 16.89], [7.78, 1.83, 16.89], [0.86, 3.06, 16.89], [0.86, 6.72, 16.89], [2.57, 6.26, 16.95], [-0.84, 3.52, 16.95], [4.02, 1.28, 17.12], [-2.29, 8.51, 17.12], [1.17, 1.36, 17.26], [0.56, 8.42, 17.26], [7.05, 3.83, 17.78], [5.05, 5.95, 17.78], [3.46, 4.89, 17.95], [5.19, -0.0, 17.95], [0.0, 0.0, 17.95], [-1.73, 4.89, 17.95], [-0.14, 5.95, 18.12], [1.87, 3.83, 18.12], [5.75, 8.42, 18.64], [6.35, 1.36, 18.64], [2.9, 8.51, 18.78], [9.21, 1.28, 18.78], [4.35, 3.52, 18.95], [7.75, 6.26, 18.95], [2.59, 1.83, 19.01], [-0.86, 7.95, 19.01], [6.05, 6.72, 19.01], [6.05, 3.06, 19.01], [-2.29, 9.7, 19.47], [4.02, 0.08, 19.47], [-1.26, 4.11, 19.64], [2.99, 5.67, 19.64], [4.32, 9.78, 20.07], [0.86, 4.89, 20.07], [-0.86, 2.45, 20.07], [2.59, 7.34, 20.07], [0.84, 2.62, 20.49], [0.89, 7.16, 20.49], [6.45, 3.52, 20.66], [5.65, 6.26, 20.66], [7.78, 5.5, 21.12], [4.32, 4.28, 21.12], [4.32, 0.61, 21.12], [-2.59, 9.17, 21.12], [-1.59, 7.72, 21.18], [3.32, 2.06, 21.18], [3.6, 8.01, 21.35], [8.51, 1.77, 21.35], [6.02, 0.89, 21.49], [6.08, 8.89, 21.49], [2.2, 4.3, 22.01], [-0.47, 5.48, 22.01], [-0.0, 7.34, 22.18], [5.19, 7.34, 22.18], [1.73, 2.45, 22.18], [6.92, 2.45, 22.18], [1.26, 0.59, 22.35], [0.47, 9.19, 22.35], [7.82, 4.0, 22.85], [4.28, 5.79, 22.85], [6.78, 6.67, 22.99], [5.32, 3.13, 22.95], [1.59, 6.97, 23.2], [0.14, 2.82, 23.2], [2.6, 9.14, 23.23], [9.52, 0.62, 23.27], [-0.85, 4.28, 23.26], [2.59, 5.51, 23.27], [7.38, 1.36, 23.67], [4.7, 8.4, 23.72], [2.61, 2.27, 23.85], [-0.89, 7.54, 23.87], [6.07, 4.88, 24.29], [2.56, 0.0, 24.27], [4.31, 2.48, 24.23], [7.78, 7.33, 24.29], [4.7, 0.79, 24.6], [-2.99, 9.0, 24.74], [2.31, 5.03, 24.95], [-0.54, 4.83, 24.89], [0.92, 3.11, 25.45], [0.85, 6.69, 25.49], [4.32, 7.9, 25.38], [7.78, 1.83, 25.32], [9.48, 1.33, 25.42], [2.6, 8.39, 25.5], [7.46, 6.15, 25.54], [4.69, 3.59, 25.51], [4.64, 6.23, 25.69], [7.48, 3.5, 25.69], [0.16, 8.79, 26.28], [1.66, 1.01, 26.32], [-3.38, 9.75, 26.49], [-1.68, 4.92, 26.48], [3.53, 4.86, 26.5], [5.11, 0.11, 26.21], [6.76, 0.92, 26.45], [5.32, 8.63, 26.63], [2.51, 3.42, 26.96], [-0.67, 6.39, 27.03], [-0.46, 3.69, 27.19], [2.28, 6.09, 27.5], [-2.62, 8.39, 27.48], [4.46, 1.28, 27.44], [6.21, 6.54, 27.44], [6.01, 3.18, 27.47], [2.8, 1.8, 27.44], [-0.94, 8.04, 27.46], [4.75, 4.87, 27.84], [7.49, 4.91, 27.85], [9.84, 0.87, 28.02], [7.84, 0.06, 28.17], [9.36, 2.52, 28.24], [7.68, 2.18, 28.58], [8.11, 6.0, 43.16], [-0.12, 8.59, 42.81], [3.71, 8.11, 42.89], [8.28, 0.56, 42.1], [-0.53, 6.61, 41.1], [0.73, 8.89, 40.66], [4.3, 8.32, 40.49], [7.65, 7.67, 40.18], [-0.34, 6.67, 38.36], [5.52, 8.76, 37.91], [2.28, 9.47, 37.72], [-2.5, 7.76, 37.27], [3.71, 8.14, 35.95], [-1.1, 6.41, 35.51], [1.3, 9.13, 35.49], [8.32, 0.59, 35.18], [3.7, 8.09, 33.2], [-1.97, 6.13, 32.86], [0.42, 8.74, 32.85], [8.33, 0.58, 32.47], [1.91, 7.38, 31.02], [6.33, 9.05, 30.68], [2.95, 9.75, 30.6], [-0.03, 8.57, 29.76], [9.26, 2.74, 43.16], [1.03, 5.33, 42.81], [4.86, 4.85, 42.89], [5.98, 7.08, 42.1], [0.62, 3.35, 41.1], [1.88, 5.63, 40.66], [5.45, 5.06, 40.49], [8.8, 4.41, 40.18], [0.81, 3.41, 38.36], [6.67, 5.5, 37.91], [3.44, 6.21, 37.72], [-1.35, 4.5, 37.27], [4.87, 4.88, 35.95], [0.05, 3.15, 35.51], [2.46, 5.87, 35.49], [6.02, 7.11, 35.18], [4.84, 4.9, 33.13], [-0.78, 2.87, 32.96], [1.39, 5.43, 32.49], [6.04, 7.14, 32.42], [3.06, 4.3, 30.95], [7.53, 5.77, 30.66], [4.3, 6.56, 30.35], [1.55, 5.57, 29.08], [6.96, 9.26, 43.16], [2.19, 2.07, 42.81], [6.01, 1.59, 42.89], [7.13, 3.82, 42.1], [1.78, 0.09, 41.1], [3.04, 2.37, 40.66], [6.6, 1.8, 40.49], [9.95, 1.15, 40.18], [1.96, 0.15, 38.36], [7.82, 2.24, 37.91], [4.59, 2.95, 37.72], [-0.2, 1.24, 37.27], [6.02, 1.62, 35.95], [-2.26, 9.67, 35.51], [3.61, 2.61, 35.49], [7.17, 3.85, 35.18], [5.99, 1.61, 33.23], [-3.08, 9.41, 33.02], [2.7, 2.37, 32.84], [7.16, 3.83, 32.43], [4.05, 0.94, 31.24], [8.74, 2.58, 30.78], [5.34, 3.13, 30.5], [2.16, 2.04, 29.8]], "relaxed_positions_A": [[2.89, 2.3, 7.24], [6.27, 4.74, 7.59], [4.39, 2.21, 8.0], [6.03, 1.92, 7.34], [2.37, 5.06, 8.02], [-0.4, 4.88, 7.95], [1.13, 3.18, 8.11], [0.95, 6.58, 8.43], [4.17, 7.96, 8.64], [7.53, 1.71, 8.33], [9.15, 1.07, 8.23], [2.61, 8.51, 8.35], [7.46, 6.0, 8.68], [4.8, 3.78, 8.77], [4.73, 6.34, 8.57], [7.62, 3.45, 8.78], [0.26, 8.62, 9.31], [1.24, 1.22, 9.32], [10.16, 0.24, 9.52], [-1.57, 4.86, 9.37], [3.47, 4.93, 9.45], [1.76, 9.61, 9.56], [6.73, 1.01, 9.79], [5.3, 8.72, 9.7], [2.34, 3.56, 10.13], [-0.52, 6.25, 10.19], [-0.54, 3.62, 10.32], [2.37, 6.26, 10.3], [-2.57, 8.49, 10.39], [4.19, 1.4, 9.79], [6.21, 6.73, 10.43], [6.19, 3.14, 10.59], [2.49, 1.82, 10.36], [-0.86, 7.96, 10.46], [4.67, 4.9, 11.0], [7.5, 4.93, 11.03], [2.14, 9.02, 11.25], [9.82, 0.8, 11.24], [0.88, 4.87, 11.54], [7.76, 0.02, 11.67], [2.6, 7.35, 11.65], [9.49, 2.49, 11.6], [4.29, 7.56, 12.05], [7.8, 2.3, 12.07], [-0.49, 8.42, 12.17], [2.28, 1.38, 12.08], [4.28, 0.58, 12.68], [-2.61, 9.16, 12.6], [7.79, 5.51, 12.65], [4.31, 4.3, 12.62], [5.27, 2.79, 12.65], [6.8, 6.98, 12.68], [0.14, 3.12, 12.88], [1.59, 6.66, 12.88], [-0.89, 5.78, 13.02], [2.62, 4.0, 13.02], [5.65, 9.19, 13.54], [6.45, 0.59, 13.54], [6.92, 2.45, 13.71], [1.73, 2.45, 13.71], [5.19, 7.34, 13.71], [0.0, 7.34, 13.71], [4.72, 5.48, 13.88], [7.38, 4.3, 13.88], [0.89, 8.89, 14.4], [0.84, 0.89, 14.4], [3.32, 1.77, 14.54], [-1.59, 8.01, 14.54], [8.51, 2.06, 14.71], [3.6, 7.72, 14.71], [-0.86, 4.28, 14.77], [2.59, 5.5, 14.77], [2.59, 9.17, 14.77], [9.51, 0.61, 14.77], [0.47, 6.26, 15.23], [1.26, 3.52, 15.23], [6.08, 7.16, 15.4], [6.02, 2.62, 15.4], [2.59, 0.0, 15.83], [6.05, 4.89, 15.83], [7.78, 7.34, 15.83], [4.32, 2.45, 15.83], [8.18, 5.67, 16.26], [3.92, 4.11, 16.26], [9.21, 0.08, 16.43], [2.9, 9.7, 16.43], [4.32, 7.95, 16.89], [7.78, 1.83, 16.89], [0.86, 3.06, 16.89], [0.86, 6.72, 16.89], [2.57, 6.26, 16.95], [-0.84, 3.52, 16.95], [4.02, 1.28, 17.12], [-2.29, 8.51, 17.12], [1.17, 1.36, 17.26], [0.56, 8.42, 17.26], [7.05, 3.83, 17.78], [5.05, 5.95, 17.78], [3.46, 4.89, 17.95], [5.19, 0.0, 17.95], [0.0, 0.0, 17.95], [-1.73, 4.89, 17.95], [-0.14, 5.95, 18.12], [1.87, 3.83, 18.12], [5.75, 8.42, 18.64], [6.35, 1.36, 18.64], [2.9, 8.51, 18.78], [9.21, 1.28, 18.78], [4.35, 3.52, 18.95], [7.75, 6.26, 18.95], [2.59, 1.83, 19.01], [-0.86, 7.95, 19.01], [6.05, 6.72, 19.01], [6.05, 3.06, 19.01], [-2.29, 9.7, 19.47], [4.02, 0.08, 19.47], [-1.26, 4.11, 19.64], [2.99, 5.67, 19.64], [4.32, 9.78, 20.07], [0.86, 4.89, 20.07], [-0.86, 2.45, 20.07], [2.59, 7.34, 20.07], [0.84, 2.62, 20.49], [0.89, 7.16, 20.49], [6.45, 3.52, 20.66], [5.65, 6.26, 20.66], [7.78, 5.5, 21.12], [4.32, 4.28, 21.12], [4.32, 0.61, 21.12], [-2.59, 9.17, 21.12], [-1.59, 7.72, 21.18], [3.32, 2.06, 21.18], [3.6, 8.01, 21.35], [8.51, 1.77, 21.35], [6.02, 0.89, 21.49], [6.08, 8.89, 21.49], [2.2, 4.3, 22.01], [-0.47, 5.48, 22.01], [0.0, 7.34, 22.18], [5.19, 7.34, 22.18], [1.73, 2.45, 22.18], [6.92, 2.45, 22.18], [1.26, 0.59, 22.35], [0.47, 9.19, 22.35], [7.82, 4.0, 22.87], [4.29, 5.78, 22.87], [6.78, 6.68, 23.0], [5.32, 3.13, 22.97], [1.59, 6.97, 23.21], [0.14, 2.82, 23.21], [2.6, 9.14, 23.21], [9.52, 0.62, 23.25], [-0.85, 4.28, 23.26], [2.59, 5.51, 23.27], [7.38, 1.36, 23.67], [4.7, 8.4, 23.73], [2.61, 2.28, 23.87], [-0.89, 7.53, 23.88], [6.07, 4.88, 24.29], [2.56, 0.01, 24.24], [4.31, 2.48, 24.24], [7.78, 7.34, 24.3], [4.69, 0.79, 24.6], [-2.98, 9.0, 24.76], [2.31, 5.03, 24.97], [-0.54, 4.84, 24.9], [0.91, 3.11, 25.45], [0.83, 6.7, 25.46], [4.31, 7.89, 25.38], [7.78, 1.84, 25.31], [9.47, 1.33, 25.44], [2.6, 8.38, 25.53], [7.46, 6.16, 25.55], [4.68, 3.59, 25.53], [4.64, 6.22, 25.72], [7.49, 3.5, 25.7], [0.15, 8.79, 26.29], [1.65, 1.01, 26.34], [-3.38, 9.75, 26.49], [-1.68, 4.92, 26.48], [3.53, 4.85, 26.49], [5.1, 0.11, 26.2], [6.74, 0.94, 26.44], [5.32, 8.62, 26.63], [2.5, 3.43, 26.99], [-0.66, 6.38, 27.04], [-0.45, 3.69, 27.2], [2.29, 6.09, 27.54], [-2.63, 8.38, 27.5], [4.45, 1.27, 27.46], [6.21, 6.53, 27.45], [6.01, 3.17, 27.48], [2.8, 1.8, 27.44], [-0.96, 8.02, 27.44], [4.73, 4.86, 27.88], [7.48, 4.9, 27.86], [9.83, 0.85, 28.03], [7.81, 0.05, 28.13], [9.33, 2.5, 28.22], [7.67, 2.16, 28.58], [8.13, 6.0, 43.22], [-0.09, 8.6, 42.87], [3.73, 8.12, 42.95], [8.31, 0.56, 42.16], [-0.5, 6.61, 41.16], [0.76, 8.89, 40.72], [4.32, 8.32, 40.55], [7.67, 7.67, 40.24], [-0.32, 6.67, 38.42], [5.54, 8.76, 37.96], [2.31, 9.48, 37.77], [-2.48, 7.76, 37.33], [3.74, 8.14, 36.0], [-1.08, 6.42, 35.57], [1.33, 9.13, 35.55], [8.35, 0.59, 35.24], [3.73, 8.11, 33.24], [-1.91, 6.15, 32.9], [0.47, 8.77, 32.88], [8.37, 0.59, 32.51], [1.96, 7.44, 31.02], [6.4, 9.07, 30.72], [3.04, 9.78, 30.63], [0.04, 8.58, 29.74], [9.29, 2.74, 43.22], [1.06, 5.34, 42.87], [4.89, 4.86, 42.95], [6.0, 7.08, 42.16], [0.65, 3.35, 41.16], [1.91, 5.63, 40.72], [5.47, 5.06, 40.55], [8.83, 4.41, 40.24], [0.84, 3.41, 38.42], [6.69, 5.5, 37.96], [3.46, 6.22, 37.77], [-1.32, 4.5, 37.33], [4.89, 4.88, 36.0], [0.07, 3.16, 35.57], [2.48, 5.87, 35.55], [6.04, 7.11, 35.24], [4.87, 4.89, 33.19], [-0.73, 2.89, 32.99], [1.45, 5.43, 32.44], [6.06, 7.14, 32.47], [3.15, 4.28, 30.92], [7.57, 5.79, 30.69], [4.35, 6.57, 30.38], [1.54, 5.54, 29.06], [6.98, 9.26, 43.22], [2.21, 2.07, 42.87], [6.04, 1.6, 42.95], [7.16, 3.82, 42.16], [1.8, 0.09, 41.16], [3.06, 2.37, 40.72], [6.63, 1.8, 40.55], [9.98, 1.15, 40.24], [1.99, 0.15, 38.42], [7.85, 2.24, 37.96], [4.62, 2.95, 37.77], [-0.17, 1.24, 37.33], [6.05, 1.62, 36.0], [-2.23, 9.68, 35.57], [3.63, 2.61, 35.55], [7.19, 3.85, 35.24], [6.04, 1.62, 33.27], [-3.04, 9.41, 33.01], [2.77, 2.37, 32.87], [7.19, 3.85, 32.48], [4.11, 0.96, 31.22], [8.78, 2.59, 30.81], [5.43, 3.15, 30.53], [2.17, 2.05, 29.85]], "largest_force_eV_per_A": 0.057}, "notes_on_the_results": {"warnings": ["Alone, the slab of Y₃Al₅O₁₂ has states deep in its gap, as a face that isn't fully reconstructed does. Its bare levels, the dipole and the work may therefore be far from a real surface's, and so may the line-up where the crystals hardly bond.", "The joined cell has rearranged, moving an atom of Se in NbSe₃ by 1.2 Å, and another search could end elsewhere.", "The comparison with measurements ranked the pairs of endings by their works of separation less the learned potential's costs of cutting their faces, and wasn't repeated with this ranking."], "why_null": "Values of bare_ionisation_energy_eV, bare_electron_affinity_eV, work_of_separation_J_per_m2, interface_dipole_eV and other_endings that aren't known to be sound are left out."}, "run_times": ["structure search with the learned potential PET-MAD and D3 (272 atoms): 1,186 s on 16 vCPUs (AMD EPYC).", "r²SCAN+rVV10 potentials and edges of a bulk crystal in our DFT code (80 atoms): 13 s on 16 vCPUs (AMD EPYC).", "HSE06 band edges of a bulk crystal in our DFT code (80 atoms): 28 s on 60 vCPUs (AMD EPYC).", "r²SCAN+rVV10 relaxation of a slab in our DFT code, 5 runs (72 to 272 atoms): 148 to 4,027 s each on 16 vCPUs (AMD EPYC, Intel Xeon).", "r²SCAN+rVV10 single point of a slab in our DFT code, 2 runs (272 atoms): 536 to 705 s each on 60 vCPUs (Intel Xeon).", "r²SCAN+rVV10 single point of a slab in our DFT code, 3 runs (72 to 200 atoms): 80 to 294 s each on 16 vCPUs (AMD EPYC).", "r²SCAN+rVV10 single points of two or three slabs that differ in their far faces, for the ranking, in our DFT code (24 to 48 atoms): 426 s on 16 vCPUs (Intel Xeon).", "HSE06 band edges of Y₃Al₅O₁₂, at listed points and over the zone, in our DFT code (80 atoms): 61 s on 16 vCPUs (AMD EPYC)."]}